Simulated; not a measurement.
{"title": "Ordered monolayers of R–SO₃H (R = butyl) on bare W(110)", "method": "Plane-wave PAW DFT in VASP 6.6.1, at 0 K with no vibrations. rev-vdW-DF2 relaxed the structures, and r²SCAN+rVV10, optB88-vdW and BEEF-vdW are single points on those. The three vdW-DFs use VASP's recommended PAW datasets at 500 eV, and r²SCAN+rVV10 harder ones at 600 eV. The single points have real-space projectors, a dipole correction and on a metal a finer mesh of k-points than the relaxations. Smearing is Gaussian, of 0.15 eV on a metal and otherwise 0.03, and energies are extrapolated to none. At each density, rigid molecules with extended chains were packed from random starts, the learned potential PET-MAD-S with D3 relaxed and varied the best of those, and DFT relaxed the lowest few. The free molecule is the lowest of up to four conformers, with its chain extended.", "known_errors": "This kind of calculation missed our marks against measured monolayers, each of which was compared at its measured density, or else at the one with the lowest energy per molecule. For 33 layers the change of work function was off by 0.5 to 0.6 eV (69 to 87%, by the functional), mostly too negative, which is about as poor as guessing one value. Only 8 of those were measured from a clean face, and there rev-vdW-DF2 was off by 0.4 eV (56%). The tilts of 22 were off by 23° (109%), mostly too large. The thicknesses of 13 were off by 18%, and the densities of 18 by 19%, both mostly too small. The energies are unchecked. A second, harder search of 55 random layers found a packing over 0.1 eV lower for 3 of them, by up to 0.3 eV (16%). It moved their changes of work function, which depend strongly on the packing, by about 0.14 eV (12%) on average, and by up to 1.6 eV. Finer k-points moved 16 layers' energies by at most 0.02 eV (0.3% on average). The layer is a perfect crystal with at most three molecules in its cell, on a flat face. So small a cell can space the heads unevenly, which overstates a layer's crowding. A real layer has disordered chains, domains and pinholes, and may rebuild the face, as thiolates do on Cu, Ag and Au by binding adatoms. The search started from the stated form of the head, with acidic protons free to move, so another form may be lower. No barrier to forming the layer, or to its falling apart, was calculated. The energies leave out the entropy that a gas loses on binding, and any solvent, so they don't by themselves say which density forms. ", "face": {"name": "bare W(110)", "made": "The slab was cut from the bulk crystal, with 4 atomic layers. The lowest 2 are held at the bulk's places. It keeps the lattice constants of r²SCAN+rVV10, and was relaxed again in each layer's own cell."}, "molecule": {"formula": "C₄H₁₀O₃S", "smiles": "OS(=O)(=O)CCCC", "R": "butyl"}, "equation": "R–SO₃H → RSO₃* + ½ H₂", "notation": "* marks what is on the face, and a negative energy is downhill from the clean face and the gas. A tilt is from the face's normal, and the thickness runs from the clean face's highest atom to each molecule's highest, both other than H, and is averaged over the cell's molecules. The change of work function is that of the vacuum level over the face, against that under the slab.", "layers": [{"molecules_per_nm²": 4.72, "area_per_molecule_Å²": 21.2, "molecules_in_the_cell": 1, "k_points": "9×10", "energy_of_the_equation_per_molecule_eV": {"rev-vdW-DF2": -2.75, "r²SCAN+rVV10": -3.0, "optB88-vdW": -2.96, "BEEF-vdW": -2.25}, "energy_per_area_in_rev-vdW-DF2_eV_per_nm²": -13.0, "change_of_work_function_eV": {"rev-vdW-DF2": -3.46, "r²SCAN+rVV10": -3.58, "optB88-vdW": -3.42, "BEEF-vdW": -3.34}, "work_function_of_the_clean_slab_eV": {"rev-vdW-DF2": 5.09, "r²SCAN+rVV10": 5.02, "optB88-vdW": 5.07, "BEEF-vdW": 5.07}, "tilt_of_each_tail_degrees": [41], "thickness_Å": 7.1, "gauche_bonds_within_the_cell's_tails": 0, "each_molecule's_bonds_to_the_face_Å": ["O–W 2.23, O–W 2.24, O–W 2.25"], "packings_relaxed_with_the_potential": 69, "DFT's_other_packings_above_it_eV_per_molecule": [0.0, 0.26]}, {"molecules_per_nm²": 4.04, "area_per_molecule_Å²": 24.7, "molecules_in_the_cell": 2, "k_points": "5×8", "energy_of_the_equation_per_molecule_eV": {"rev-vdW-DF2": -2.7, "r²SCAN+rVV10": -2.94, "optB88-vdW": -2.9, "BEEF-vdW": -2.3}, "energy_per_area_in_rev-vdW-DF2_eV_per_nm²": -10.9, "change_of_work_function_eV": {"rev-vdW-DF2": -3.32, "r²SCAN+rVV10": -3.47, "optB88-vdW": -3.28, "BEEF-vdW": -3.19}, "work_function_of_the_clean_slab_eV": {"rev-vdW-DF2": 5.07, "r²SCAN+rVV10": 5.02, "optB88-vdW": 5.07, "BEEF-vdW": 5.07}, "tilt_of_each_tail_degrees": [43, 43], "thickness_Å": 7.1, "gauche_bonds_within_the_cell's_tails": 0, "each_molecule's_bonds_to_the_face_Å": ["O–W 2.25, O–W 2.26, O–W 2.26", "O–W 2.22, O–W 2.27, O–W 2.27"], "packings_relaxed_with_the_potential": 78, "DFT's_other_packings_above_it_eV_per_molecule": [0.07, 0.07]}, {"molecules_per_nm²": 3.54, "area_per_molecule_Å²": 28.3, "molecules_in_the_cell": 1, "k_points": "8×8", "energy_of_the_equation_per_molecule_eV": {"rev-vdW-DF2": -2.65, "r²SCAN+rVV10": -2.88, "optB88-vdW": -2.85, "BEEF-vdW": -2.21}, "energy_per_area_in_rev-vdW-DF2_eV_per_nm²": -9.4, "change_of_work_function_eV": {"rev-vdW-DF2": -3.02, "r²SCAN+rVV10": -3.17, "optB88-vdW": -2.99, "BEEF-vdW": -2.92}, "work_function_of_the_clean_slab_eV": {"rev-vdW-DF2": 5.11, "r²SCAN+rVV10": 5.02, "optB88-vdW": 5.06, "BEEF-vdW": 5.06}, "tilt_of_each_tail_degrees": [70], "thickness_Å": 5.9, "gauche_bonds_within_the_cell's_tails": 0, "each_molecule's_bonds_to_the_face_Å": ["O–W 2.22, O–W 2.26, O–W 2.29"], "packings_relaxed_with_the_potential": 78, "DFT's_other_packings_above_it_eV_per_molecule": [0.05, 0.14]}], "between_the_densities": {"molecules_per_nm²_with_the_lowest_energy_per_molecule": {"rev-vdW-DF2": 4.72, "r²SCAN+rVV10": 4.72, "optB88-vdW": 4.72, "BEEF-vdW": 4.04}, "one_density_is_within_0.05_eV_of_the_lowest_in_every_method": true, "energy_of_each_added_molecule_eV": {"from 3.54 to 4.04 per nm²": {"rev-vdW-DF2": -3.1, "r²SCAN+rVV10": -3.4, "optB88-vdW": -3.2, "BEEF-vdW": -2.9}, "from 4.04 to 4.72 per nm²": {"rev-vdW-DF2": -3.0, "r²SCAN+rVV10": -3.3, "optB88-vdW": -3.4, "BEEF-vdW": -2.0}}, "note": "An added molecule's energy is a small difference between two layers, which magnifies their errors several times."}, "structure_of_one_layer": {"molecules_per_nm²": 4.72, "cell_Å": [[0.913, 5.162, 0.0], [-3.65, 2.581, 0.0], [0.0, 0.0, 36.0]], "atoms_Å": ["W -2.74 3.87 1.00 held", "W -1.83 5.16 3.24 held", "W -1.83 1.29 5.48", "W -0.90 2.58 7.67", "W 0.00 3.87 1.00 held", "W 0.00 0.00 3.24 held", "W -2.74 3.87 5.49", "W -1.83 5.16 7.70", "W -1.83 1.29 1.00 held", "W -0.91 2.58 3.24 held", "W 0.00 3.87 5.48", "W -3.65 2.59 7.70", "O -3.45 2.81 9.92", "S -2.16 3.46 10.29", "O -1.98 4.90 9.92", "O -0.99 2.64 9.90", "C -2.15 3.45 12.07", "C -0.91 4.11 12.66", "C -0.83 3.89 14.18", "C 0.40 4.55 14.81", "H -2.22 2.38 12.34", "H -3.09 3.94 12.39", "H -0.01 3.71 12.16", "H -0.93 5.18 12.43", "H -0.81 2.80 14.39", "H -1.75 4.27 14.66", "H 1.33 4.15 14.38", "H 0.43 4.38 15.90", "H 0.39 5.64 14.64"]}, "run_times": ["rev-vdW-DF2 relaxation of a molecule in VASP, with the learned potential PET-MAD-S choosing the steps, 3 runs (18 atoms): 219 to 421 s each on 32 vCPUs (AMD EPYC, Intel Xeon).", "single points of a molecule in VASP, in rev-vdW-DF2, optB88-vdW, BEEF-vdW (18 atoms): 311 s on 32 vCPUs (AMD EPYC).", "single points of a molecule in VASP, in r²SCAN+rVV10 (18 atoms): 372 s on 32 vCPUs (AMD EPYC).", "rev-vdW-DF2 relaxation of a molecule in VASP, with the learned potential PET-MAD-S choosing the steps (2 atoms): 160 s on 8 vCPUs (AMD EPYC).", "single points of a molecule in VASP, in rev-vdW-DF2, optB88-vdW, BEEF-vdW (2 atoms): 206 s on 8 vCPUs (AMD EPYC).", "single points of a molecule in VASP, in r²SCAN+rVV10 (2 atoms): 183 s on 8 vCPUs (AMD EPYC).", "search over packings with the learned potential PET-MAD-S and D3, 2 runs (29 to 33 atoms): 125 to 154 s each on 16 vCPUs (Intel Xeon).", "rev-vdW-DF2 relaxation in VASP, with the learned potential PET-MAD-S choosing the steps, 16 runs (12 to 33 atoms): 412 to 3,981 s each on 16 vCPUs (AMD EPYC).", "single points in VASP, in rev-vdW-DF2, optB88-vdW, BEEF-vdW, 11 runs (12 to 33 atoms): 1,329 to 8,491 s each on 16 vCPUs (AMD EPYC, Intel Xeon).", "single points in VASP, in r²SCAN+rVV10, 6 runs (12 to 62 atoms): 3,138 to 10,598 s each on 32 vCPUs (AMD EPYC).", "single points in VASP, in rev-vdW-DF2, with spin, 2 runs (29 to 33 atoms): 753 to 1,030 s each on 16 vCPUs (AMD EPYC).", "search over packings with the learned potential PET-MAD-S and D3 (62 atoms): 290 s on 32 vCPUs (Intel Xeon).", "rev-vdW-DF2 relaxation in VASP, with the learned potential PET-MAD-S choosing the steps, 3 runs (62 atoms): 1,179 to 2,677 s each on 32 vCPUs (AMD EPYC, Intel Xeon).", "single points in VASP, in rev-vdW-DF2, optB88-vdW, BEEF-vdW, 3 runs (62 atoms): 3,289 to 4,333 s each on 32 vCPUs (AMD EPYC).", "single points in VASP, in rev-vdW-DF2, with spin (62 atoms): 1,074 s on 32 vCPUs (Intel Xeon)."]}